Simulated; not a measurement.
{"material": "P4₂/mnm IrO₂(100) on F-43m SiC(110)", "family": "metals on semiconductors and insulators", "design": {"substrate": "SiC", "film": "IrO2", "fit": 1}, "method": "One abrupt interface between two stoichiometric slabs in vacuum, at 0 K, with the film strained to the substrate. Indices are on the axes of each space group's standard setting. Each crystal was relaxed beforehand in r²SCAN+rVV10 in VASP. The learned potential PET-MAD ranked its faces and endings, and with D3 chose the arrangement, and but for magnetic metals and some other magnets set the film's thinning and inner displacements and each slab's far face, which DFT holds as they are. r²SCAN+rVV10 in our DFT code (PAW, 480 eV, dipole correction) relaxed up to 6 Å on each side of the interface, and the same atoms of each slab alone, for up to three pairs of endings. The values are those of the pair with the highest work of separation less the cost of its two cuts, which is the potential's less what the bare slabs gain in DFT. Band edges are those of the unstrained bulk crystals in HSE06, plus any spin–orbit shift from r²SCAN in VASP, lined up by the atoms' potentials in each slab's middle, and followed to the interface along any field there.", "check_against_measurements": {"summary": "The barriers were compared with published measurements on 249 pairs, whatever face was measured and with a pair's two barriers related by its measured gap, and were 0.45 eV off for electrons and 0.53 for holes (root mean square), with the largest misses on wide gaps. Their differences between two substrates under one metal beat predicting none, though for electrons only narrowly without the gaps of over 5 eV, but those between two metals on one substrate didn't: they were 0.44 eV off against 0.38, though 70% of those measured at 0.2 eV or more had the right sign. The works were compared with those of 62 pairs, mostly from liquid drops on ceramics or glass and then raised by 28% (the median by which the solid metals' calculated surface energies exceed their liquids' measured surface tensions), and were 0.76 J/m² too high on average, most of all on nitrides, SiC and diamond, and their differences were worse than predicting none (1.04 against 0.54 J/m²). The dipole is unchecked. Where two metals' barriers were calculated to differ by 0.65 eV or more, the measured difference was typically a third of that, so a ranking of metals is the calculation's, and may not hold in real contacts. The 25 electron barriers that were calculated at 0.6 eV or less, with 1.5 eV or more for holes, were 0.5 eV too low on average. About a fifth of the library was added after this comparison: most of its magnets, ordered alloys and semimetals, every crystal of over 24 atoms, and those with Pr, Nd or a noble gas. Eleven electron barriers with those metals, seven of them Cr's, were then 0.77 eV off, or 0.43 without Cr on BN, which was 2.2 eV too low. Three more were stopped unfinished.", "properties": {"electron barrier": {"bar": "missed, with an error in a change of substrate of 0.63 eV, against a bar of 0.40 and 1.31 for predicting no change", "least_change_taken_as_resolved": "0.65 eV"}, "hole barrier": {"bar": "missed, with an error in a change of substrate of 0.80 eV, against a bar of 0.40 and 1.71 for predicting no change", "least_change_taken_as_resolved": "0.8 eV"}}, "failed": {"a barrier's change between two metals on one substrate": "an error of 0.44 eV, against a bar of 0.40 and 0.38 for predicting no change", "work of separation": "an error in a change of 1.04 J/m², against a bar of 0.45 and 0.54 for predicting no change"}}, "known_limit": "Against measurements of liquid metals on crystals with a gap, this method's works of separation did worse than predicting no change. They are those of ideal, clean faces, and can be many times the measured ones, above all on diamond, SiC and nitrides. Our DFT code often warns that a k-mesh, which is shifted off Γ, lacks the crystal's symmetry. For 107 bulk crystals with that warning, the HSE06 gaps were within 0.1 eV of VASP's. Its effect on the slabs is untested.", "warnings": ["Nothing tests how far the two crystals would react in time, or whether this interface could be grown. Other faces, endings or oxygen contents can give very different values."], "caution": "Some of these results are doubtful; see the notes after them.", "substrate": {"formula": "SiC", "space_group": "F-43m", "lattice_lengths_A": [4.35, 4.35, 4.35], "face": "(110)", "cells_in_the_ending": 1, "outer_planes_before_relaxing": "SiC, SiC at 1.5 Å", "on_the_relaxed_bare_face": "each element's outermost atom lies at a depth of 0.0 Å for C and 0.2 Å for Si", "hse06_gap_eV": 2.22, "r2scan_rvv10_gap_without_spin_orbit_coupling_eV": 1.68, "spin_orbit_coupling_included": false, "bare_ionisation_energy_eV": 6.72, "bare_electron_affinity_eV": 4.49}, "film": {"formula": "IrO2", "space_group": "P4_2/mnm", "lattice_lengths_A": [4.47, 4.47, 3.159], "face": "(100)", "cells_in_the_ending": 1, "outer_planes_before_relaxing": "O, Ir at 0.9 Å, O at 1.7 Å, O at 2.2 Å", "on_the_relaxed_bare_face": "each element's outermost atom lies at a depth of 0.0 Å for O and 0.9 Å for Ir", "note": "The lattice lengths are the unstrained crystal's, and the bare levels the strained film's.", "bare_work_function_eV": 6.07}, "fit": "1 cell of IrO₂(100) on 1 of SiC(110), with [001] along [1-10], in 13.4 Å² and 42 atoms; the film is strained by −2.6% and −2.7% in the plane and +3.5% along its normal", "values": {"electron_barrier_eV": 1.28, "hole_barrier_eV": 0.94, "work_of_separation_J_per_m2": 6.38, "shortest_distance_across_A": 1.67, "interface_dipole_eV": 0.29}, "standard_errors": {}, "definitions": {"electron_barrier_eV": "The substrate's conduction edge less the Fermi level.", "hole_barrier_eV": "The Fermi level less the substrate's valence edge.", "work_of_separation_J_per_m2": "The energy to part the interface into two relaxed slabs, with the film still strained.", "shortest_distance_across_A": "The shortest distance between an atom of the substrate and one of the film.", "interface_dipole_eV": "How far joining raises the film's levels against the substrate's, from where a common vacuum level puts them."}, "search": ["the learned potential PET-MAD, with D3's dispersion, relaxed 32 placings, and has a work of separation of 6.12 J/m² for this one", "SiC ends, before relaxing and in one cell of its face, in SiC, SiC at 1.5 Å", "IrO₂ ends, before relaxing and in one cell of its face, in O, Ir at 0.9 Å, O at 1.7 Å, O at 2.2 Å"], "other_endings": [], "bonding": "shortest distance across 1.67 Å (O–Si, the film's atom first); contacts within 1.17 times their covalent radii and 0.7 Å of both atoms' shortest: O–Si 7.5 per nm² at 1.67 Å, Ir–C 7.5 per nm² at 2.13 Å", "structure": {"cell_A": [[3.076, 0.0, 0.0], [0.0, 4.35, 0.0], [0.0, 0.0, 44.8]], "symbols": "Si C Si C Si C Si C Si C Si C Si C Si C Si C Si C Si C Si C O Ir O O Ir O O Ir O O Ir O O Ir O O Ir O", "substrate_atoms": 24, "positions_from_the_learned_potential_A": [[1.53, 1.95, 6.93], [3.07, 1.13, 6.7], [3.08, 0.0, 8.17], [1.54, 3.29, 8.2], [1.54, 2.17, 9.77], [3.07, 1.08, 9.75], [3.08, 0.0, 11.29], [1.54, 3.27, 11.29], [1.54, 2.18, 12.83], [0.0, 1.09, 12.83], [0.0, 0.0, 14.37], [1.54, 3.26, 14.37], [1.54, 2.18, 15.9], [0.0, 1.09, 15.9], [0.0, 0.0, 17.44], [1.54, 3.26, 17.44], [1.54, 2.17, 18.98], [3.08, 1.09, 18.97], [0.0, 4.35, 20.5], [1.54, 3.26, 20.52], [1.54, 2.17, 22.08], [0.0, 1.09, 22.02], [0.0, 4.32, 23.53], [1.54, 3.27, 23.63], [1.54, 3.74, 38.1], [3.07, 4.29, 37.08], [1.53, 0.89, 36.23], [0.0, 3.11, 35.55], [1.54, 2.15, 34.75], [0.0, 1.24, 33.9], [1.54, 3.41, 33.26], [0.0, 4.33, 32.42], [1.54, 0.89, 31.58], [0.0, 3.07, 30.93], [1.54, 2.15, 30.1], [0.0, 1.23, 29.27], [1.54, 3.4, 28.6], [0.0, 4.33, 27.78], [1.54, 0.93, 27.0], [0.0, 3.12, 26.23], [1.54, 2.18, 25.44], [0.0, 1.08, 24.74]], "relaxed_positions_A": [[1.53, 1.95, 6.93], [3.07, 1.13, 6.7], [3.08, 0.0, 8.17], [1.54, 3.29, 8.2], [1.54, 2.17, 9.77], [3.07, 1.08, 9.75], [3.08, 0.0, 11.29], [1.54, 3.27, 11.29], [1.54, 2.18, 12.83], [0.0, 1.09, 12.83], [0.0, 0.0, 14.37], [1.54, 3.26, 14.37], [1.54, 2.18, 15.9], [0.0, 1.09, 15.9], [0.0, 0.0, 17.44], [1.54, 3.26, 17.44], [1.54, 2.18, 18.98], [3.08, 1.09, 18.97], [0.0, 4.35, 20.51], [1.54, 3.27, 20.53], [1.54, 2.18, 22.08], [0.0, 1.09, 22.04], [0.0, 4.32, 23.54], [1.54, 3.29, 23.64], [1.54, 3.69, 38.13], [3.07, 4.23, 37.11], [1.53, 0.84, 36.26], [0.0, 3.06, 35.58], [1.54, 2.1, 34.78], [0.0, 1.18, 33.93], [1.54, 3.36, 33.28], [0.0, 4.28, 32.44], [1.54, 0.84, 31.61], [0.0, 3.02, 30.96], [1.54, 2.11, 30.12], [0.0, 1.19, 29.29], [1.54, 3.37, 28.63], [0.0, 4.29, 27.8], [1.54, 0.89, 27.03], [0.0, 3.11, 26.26], [1.54, 2.18, 25.46], [0.0, 1.07, 24.8]], "largest_force_eV_per_A": 0.028}, "notes_on_the_results": {"warnings": ["Alone, the slab of SiC has states deep in its gap, as a face that isn't fully reconstructed does. Its bare levels, the dipole and the work may therefore be far from a real surface's, and so may the line-up where the crystals hardly bond."]}, "run_times": ["structure search with the learned potential PET-MAD and D3 (42 atoms): 163 s on 16 vCPUs (AMD EPYC).", "r²SCAN+rVV10 potentials and edges of a bulk crystal in our DFT code (2 atoms): 6 s on 16 vCPUs (Intel Xeon).", "HSE06 band edges of a bulk crystal in our DFT code (2 atoms): 8 s on 16 vCPUs (Intel Xeon).", "r²SCAN+rVV10 relaxation of a slab in our DFT code, 3 runs (18 to 42 atoms): 37 to 87 s each on 16 vCPUs (AMD EPYC, Intel Xeon).", "r²SCAN+rVV10 single point of a slab in our DFT code, 3 runs (18 to 42 atoms): 12 to 47 s each on 16 vCPUs (AMD EPYC, Intel Xeon)."]}